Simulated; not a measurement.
{"reaction": "Ta(CH3O)5 + AlCl3 → Ta(CH3O)4Cl + Al(CH3O)Cl2", "what": "Exchange of ligands in the gas: CH3O on Ta changes places with Cl on the Al of AlCl3.", "about": "One reaction of two uncharged molecules in the gas. The first is a precursor for atomic layer or chemical vapour deposition, a fragment of one or the product of its earlier exchanges, and the other a co-reactant, etchant, by-product or radical that it may meet. Such reactions run where doses overlap, and are only analogues of those on a surface. The reaction was listed by rule, so the same pair may react faster in another way, and its molecules may never have been made. Each is taken as a monomer, though some, such as BH3 and many of Al's, dimerise. Formulas show which atoms are joined, and no multiple bonds.", "method": {"program": "PySCF 2.15.1, in Gaussian basis sets with density fitting. Elements beyond Kr have scalar-relativistic core potentials, and lighter ones no relativity.", "search": "The learned potential OrbMol-v2 searched each molecule's shapes, conformers and spins. It sought the path from random guesses with the bonds half made, and by drawing the free molecules together, and followed each saddle down on both sides. Isomers of one complex are taken to interconvert freely.", "structures": "The lowest few forms of each molecule and the lowest path's saddles were relaxed in ωB97X-D3(BJ), in def2-TZVP with def2-SVP on C and H. So were that path's intermediates, and the reactants' complex and the deepest one where the potential binds them by over 34 kJ/mol, in one whole spin. That functional also gave the harmonic vibrations (by finite differences), the dipoles, the Mayer bond orders and the Hirshfeld charges, whose free atoms are spherical, spin-restricted Hartree–Fock ones.", "energies": "Single points on those structures in def2-TZVPD, with no counterpoise correction. ωB97M-V is the main method, and each molecule has the spin that is lowest in it. Open shells are unrestricted, and so is a singlet saddle, pair's complex or molecule with a partly filled d shell, where ωB97X-D3(BJ) finds that lower. Those states were tested for stability only in that functional, from which the others start. The d⁰ molecules of Cr, Ru and Os were tested too, unless a doubt says otherwise, but are taken as open shells only where all four functionals prefer that by 8 kJ/mol or more, since exact exchange favours it. Other singlet molecules are restricted and untested. r²SCAN has no exact exchange, and usually puts barriers too low. Spin–orbit coupling is left out, but for the levels of free O, OH and halogen atoms, which are from separate first-order PBE0 runs in our DFT code.", "thermal_terms": "Ideal gases at 1 bar, of rigid rotors with unscaled harmonic vibrations, each in one conformer. The entropy of modes under about 100 cm⁻¹ is damped by Grimme's formula. All the methods share these terms.", "rates": "Transition-state theory from the free reactants over each saddle, with Eckart's tunnelling. That is in series with their meeting, as hard spheres 5 Å across, and with the products' parting, by detailed balance with such a meeting (or for a single product, with its falling apart at kT/h). They're forward rates, in the limit of high pressure, with any complex in a steady state. An error of 10 kJ/mol changes one eightfold at 300 °C. The shared entropies' error can be tenfold too, and isn't in the spread."}, "known_errors": ["Against measurements on small molecules, ωB97M-V missed three of our five marks. Its reaction enthalpies are off by 7 kJ/mol on average (8%) in 27 cases with no transition metal, which passed, and by 20 (24%) in 14 with one, which missed. Its 16 rates of abstraction are off threefold on average, which passed. Its 12 other rates are off twentyfold, and their changes between like cases by 106%, which missed. The worst are its only two of transition metals: Ti(NMe2)4 with NH3 is ten million times too slow, for no known reason, and Fe(CO)4 with H2, which changes spin, 20,000 times too fast. Its 20 activation energies are off by 7 kJ/mol (42%), which missed. In that order CCSD(T), which lacks that Ti case, is off by 6%, 16%, elevenfold, eightfold and 21%. Four more cases have no calculated rate. Nearly all the rates are of silanes and germanes, and none is of Mo, W, Ru, Rh or Ir, nor of an exchange between centres, a silylation, an addition to an oxo or a transfer of O.", "In 47 random cases with a rate, most of them small, a separate search from other random starts gave one over ten times higher in 1 (2%), by 300,000 times, and over ten times lower in 2.", "DFT refines only the potential's lowest saddle for a stage, unless that fails. "], "molecules": {"Ta(CH3O)5": {"spin": "singlet", "reacting_bonds": ["Ta–O 1.92 Å, order 1.05"], "charges_e": ["Ta +0.87"], "dipole_D": 1.15, "symmetry_number": 1}, "AlCl3": {"spin": "singlet", "reacting_bonds": ["Al–Cl 2.07 Å, order 1.27"], "charges_e": ["Al +0.54"], "dipole_D": 0.0, "symmetry_number": 6}, "Ta(CH3O)4Cl": {"spin": "singlet", "reacting_bonds": ["Ta–Cl 2.39 Å, order 0.93"], "charges_e": ["Ta +0.82"], "dipole_D": 2.04, "symmetry_number": 2}, "Al(CH3O)Cl2": {"spin": "singlet", "reacting_bonds": ["Al–O 1.67 Å, order 1.25"], "charges_e": ["Al +0.60"], "dipole_D": 1.83, "symmetry_number": 1}}, "reaction_enthalpy_at_298_K_kJ_mol": {"ωB97M-V": -14.5, "PW6B95-D3(BJ)": -18.4, "PBE0-D3(BJ)": -16.9, "r²SCAN-D4": -16.6, "range": "3.9 kJ/mol, 23% of their mean size", "signs": "agree"}, "of_which_zero_point_kJ_mol": 2.2, "reaction_entropy_at_298_K_J_mol_K": 8.4, "ωB97M-V_reaction_free_energy_at_1_bar_kJ_mol": {"100 °C": -17.6, "200 °C": -18.2, "300 °C": -18.8, "400 °C": -19.4}, "paths": [{"whole_spin": "singlet", "tries": 124, "path": "The lowest found. A lower one may exist.", "stages": [{"saddle_between": "the reactants' complex and an intermediate with both the old and the new bonds, by descents on the potential, whose saddle is like this one", "imaginary_mode_cm-1": "42i", "enthalpy_over_the_free_reactants_at_298_K_kJ_mol": {"ωB97M-V": -166.3, "PW6B95-D3(BJ)": -167.9, "PBE0-D3(BJ)": -161.4, "r²SCAN-D4": -160.6, "range": "7.3 kJ/mol, 4% of their mean size", "signs": "agree"}, "of_which_zero_point_kJ_mol": 8.5, "entropy_at_298_K_J_mol_K": -206.9, "parting": ["Ta–O 2.14 Å, order 0.48", "Al–Cl 2.12 Å, order 1.06"], "forming": ["Ta–Cl 3.78 Å, order 0.06", "Al–O 1.83 Å, order 0.67"], "charge_on_the_first_reactants_atoms_e": 0.35, "structure_Å": "Ta 0.00 0.00 0.00; C -2.52 1.75 0.74; H -2.35 1.70 1.82; H -3.46 1.25 0.48; H -2.56 2.81 0.44; O -1.46 1.12 0.05; C 2.93 0.62 -0.53; H 3.40 1.16 -1.36; H 3.63 0.58 0.31; H 2.71 -0.41 -0.87; O 1.71 1.27 -0.14; C 1.52 0.31 2.77; H 2.27 0.99 2.35; H 2.03 -0.56 3.22; H 0.97 0.85 3.56; O 0.62 -0.13 1.79; C -0.86 -2.75 1.11; H -0.41 -2.44 2.07; H -1.94 -2.93 1.26; H -0.39 -3.69 0.77; O -0.68 -1.75 0.13; C 0.89 0.35 -3.03; H 0.12 0.38 -3.81; H 1.25 1.38 -2.85; H 1.72 -0.28 -3.37; O 0.33 -0.18 -1.85; Al 1.77 3.06 0.20; Cl 3.72 3.42 0.97; Cl 0.25 3.39 1.64; Cl 1.39 3.98 -1.67"}, {"no_barrier": "On the potential the free products can fall together into an intermediate with both the old and the new bonds with no barrier. ωB97X-D3(BJ) single points at 20 places on that approach, from +4 to -228 kJ/mol over those molecules in their lowest spins, show none over 4 kJ/mol, though one between two of them wouldn't show, and that functional and basis tend to bind more than ωB97M-V does."}], "lowest_complexes_found": [{"what": "the products' complex", "enthalpy_over_the_free_reactants_at_298_K_kJ_mol": {"ωB97M-V": -254.5, "PW6B95-D3(BJ)": -253.4, "PBE0-D3(BJ)": -245.9, "r²SCAN-D4": -246.1, "range": "8.6 kJ/mol, 3% of their mean size", "signs": "agree"}, "entropy_at_298_K_J_mol_K": -207.4, "parting": ["Ta–O 2.15 Å, order 0.48", "Al–Cl 3.57 Å, order 0.00"], "forming": ["Ta–Cl 2.42 Å, order 0.99", "Al–O 1.79 Å, order 0.75"], "other_bonds_between_the_two": ["O–Al 1.79 Å, order 0.75"], "charge_on_the_first_reactants_atoms_e": 0.28}, {"what": "an intermediate with both the old and the new bonds", "enthalpy_over_the_free_reactants_at_298_K_kJ_mol": {"ωB97M-V": -210.5, "PW6B95-D3(BJ)": -212.6, "PBE0-D3(BJ)": -206.5, "r²SCAN-D4": -206.1, "range": "6.5 kJ/mol, 3% of their mean size", "signs": "agree"}, "entropy_at_298_K_J_mol_K": -189.4, "parting": ["Ta–O 2.18 Å, order 0.41", "Al–Cl 2.20 Å, order 0.82"], "forming": ["Ta–Cl 2.70 Å, order 0.38", "Al–O 1.78 Å, order 0.79"], "charge_on_the_first_reactants_atoms_e": 0.16}]}], "rates": {"°C": [100, 200, 300, 400], "log10_rate_constant_cm3_per_molecule_and_s": {"ωB97M-V": [-9.6, -9.6, -9.6, -9.5], "PW6B95-D3(BJ)": [-9.6, -9.6, -9.6, -9.5], "PBE0-D3(BJ)": [-9.6, -9.6, -9.6, -9.5], "r²SCAN-D4": [-9.6, -9.6, -9.6, -9.5], "range": [0.0, 0.0, 0.0, 0.0]}, "ωB97M-V_log10_chance_per_collision": [0.0, 0.0, 0.0, 0.0], "ωB97M-V_limited_at_300_°C_by": "the reactants' meeting, so this is only a ceiling, and the need to line up can make the real rate far lower", "ωB97M-V_tunnelling_factor_at_the_highest_saddle": [1.0, 1.0, 1.0, 1.0]}, "doubts": ["Some of these results are doubtful; see the notes after them."], "notes_on_the_results": {"doubts": ["Its highest saddle lies below the free reactants in electronic energy, where transition-state theory overstates the rate. No barrier was sought on the way into the complex before it.", "At 100 °C and 1 bar a complex's free energy in ωB97M-V is 159 kJ/mol under both the free reactants' and the products'. So once collisions have cooled it the pair can be held there, and the products may come far more slowly than this rate, which counts only free reactants."]}, "run_times": ["search over shapes, conformers and spins, with the learned potential OrbMol-v2 (26 atoms): 218 s on 16 vCPUs (AMD EPYC).", "ωB97X-D3(BJ) relaxations and vibrations, and single points in four functionals, in PySCF, 2 runs (22 to 26 atoms): 1,996 to 2,160 s each on 16 vCPUs (AMD EPYC).", "search over shapes, conformers and spins, with the learned potential OrbMol-v2, 3 runs (4 to 22 atoms): 13 to 108 s each on 4 vCPUs (AMD EPYC).", "ωB97X-D3(BJ) relaxations and vibrations, and single points in four functionals, in PySCF (4 atoms): 68 s on 4 vCPUs (AMD EPYC).", "ωB97X-D3(BJ) relaxations and vibrations, and single points in four functionals, in PySCF (8 atoms): 196 s on 8 vCPUs (AMD EPYC).", "search for a reaction's path, with the learned potential OrbMol-v2 (30 atoms): 2,135 s on 16 vCPUs (AMD EPYC).", "ωB97X-D3(BJ) saddle search and vibrations, and single points in four functionals, in PySCF (30 atoms): 5,207 s on 32 vCPUs (AMD EPYC).", "ωB97X-D3(BJ) single points along a path, in PySCF (30 atoms): 1,614 s on 32 vCPUs (AMD EPYC).", "ωB97X-D3(BJ) relaxation of a complex, its vibrations, and single points in four functionals, in PySCF, 3 runs (30 atoms): 4,277 to 8,888 s each on 32 vCPUs (AMD EPYC, Intel Xeon)."]}